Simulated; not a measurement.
{"property": "nucleation of a metal on a surface: a small cluster, flat against heaped", "metal": "Bi", "atoms": 5, "substrate": "monolayer WS₂", "series": ["Bi clusters on monolayer WS₂, by the number of atoms", "Clusters of 5 atoms on monolayer WS₂, by the metal", "Clusters of 5 Bi atoms, by the substrate"], "slab": "It's one free-standing layer. Its cell has 48 atoms.", "method": "Plane-wave PAW DFT in our DFT code, with a dipole correction, a 2×2 k-mesh and 0.03 eV of Gaussian smearing, from which the energies are extrapolated to none. r²SCAN+rVV10 (cutoff 450 eV) chose the structures. PBEsol (420 eV) and rev-vdW-DF2 (420 eV) relaxed those again wherever they give a value, with no wider search. Each of these has its own lattice constant. In our DFT code each final energy had a search for lower electronic states with collinear spins, which doesn't try every magnetic order. There is no spin–orbit, zero-point or thermal term, and no vibrations were calculated. The free atom is in each method's lowest state, which needn't be the real atom's.", "search": "The learned potentials PET-MAD-S v1.6.0 and PET-OMat-S v1.0.0 (with D3) and a third one relaxed 506 random, grown and altered starts, and any that split or came within 4.3 Å of its periodic image was dropped. r²SCAN+rVV10 at 450 eV on a 1×1 k-mesh shifted off Γ began to relax 15 of their low structures, and went on with 6, of which 3 had the full settings. A potential also chose some of the relaxations' steps, but every structure here ends on DFT's own forces (at most 0.06 eV/Å, or 0.08 in the other relaxed methods).", "definitions": "A cluster is heaped if an atom sits on top of others, or stands over 1.2 Å above one and clearly further from the slab, so an upright one counts. Any other is called flat, and can be tilted, puckered or even three-dimensional. Either may be a saddle. One under which a bond of the slab has parted counts apart, as reacted. Reactions, alloying and defects weren't searched for. But for their difference, the energies are of the lower of flat and heaped, and a positive binding is a gain.", "known_errors": "This method missed our own marks against measurements. In r²SCAN+rVV10, dimers' binding on metals had a median error of 47% (0.09 eV; always guessing the measured median gives 34%), too strong in 6 of 14, with the right sign in 10 of 11 changes over 0.1 eV. Lone atoms' binding, nearly all on metals, had a median error of 26% (0.53 eV; always guessing the measured median gives 15%), too strong in 21 of 26, with the right sign in 48 of 62 changes over 0.1 eV. Whether the flat cluster of six is the lower gave the observed wetting in 50 of 59 pairs, and wrongly said 'wets' in 9 and 'does not wet' in 0, while guessing that metals alone are wetted gets 50. No nitride, silica or passivated face was among these. A search of twice the effort from another seed, on 25 random pairs of this sort, ended over 0.1 eV lower for 8 of 129 structures and as much higher for 1 (by at most 1.2 eV, or 11% of that one's binding against free atoms). It found 6 forms that the first hadn't, and missed 3. With a denser mesh (and a metal one layer thicker) or a wider sheet, the binding per atom of 12 clusters of four against free atoms moved by at most 0.09 eV (2%). Heaped less flat moved by at most 0.11 eV (10% of its mean size), but for one case whose new search missed the lowest heap, by 2.0 eV.", "energies_eV": {"heaped less flat, for the whole cluster (positive if flat is lower)": {"r²SCAN+rVV10": -1.03, "PBEsol": -1.18, "rev-vdW-DF2": -0.93}, "binding per atom, against lone adatoms": {"r²SCAN+rVV10": 1.73, "PBEsol": 2.11, "rev-vdW-DF2": 1.95}, "binding of the last atom, against a lone adatom": {"r²SCAN+rVV10": 1.25, "PBEsol": 1.58, "rev-vdW-DF2": 1.45}, "binding per atom, against free atoms": {"r²SCAN+rVV10": 2.01, "PBEsol": 2.34, "rev-vdW-DF2": 2.28}, "binding against two clusters, of 3 and 2 atoms": {"r²SCAN+rVV10": 2.35, "PBEsol": 2.52, "rev-vdW-DF2": 2.15}}, "agreement_on_the_sign": {"heaped less flat, for the whole cluster (positive if flat is lower)": "all 3 methods agree", "binding per atom, against lone adatoms": "all 3 methods agree"}, "structures_in_r²SCAN+rVV10": {"surface_cell_ang": [[12.68, 0.0], [6.34, 10.98]], "flat": {"shape": "planar", "raised_atoms": 0, "distances_between_neighbours_ang": [2.83, 2.84, 2.89, 2.89, 2.96], "each_atom's_nearest_in_the_slab_ang": ["S 3.52", "S 3.62", "S 3.54", "S 3.81", "S 3.57"], "heights_over_the_clean_slab's_highest_atom_but_H_ang": [3.47, 3.31, 3.42, 3.61, 3.49], "largest_move_of_a_slab_atom_but_H_ang": 0.02, "bader_charge_e": 0.25, "atoms'_Hirshfeld_moments_muB": [0.4, -0.3, 0.5, 0.5, -0.2], "moment_of_the_cell_muB": 1.0, "highest_filled_and_lowest_empty_level_on_the_mesh_from_the_vacuum_eV": [-5.07, -4.53], "binding_within_the_cluster_lifted_off_and_frozen_eV": 8.03, "binding_of_that_frozen_cluster_to_the_slab_eV": 0.98, "distance_to_its_periodic_image_ang": 8.0, "atoms_from_its_middle_ang": ["Bi 2.45 -0.01 0.01", "Bi -2.01 1.42 -0.15", "Bi 0.67 2.36 -0.04", "Bi -1.93 -1.45 0.15", "Bi 0.82 -2.32 0.03"], "nearest_slab_atoms_ang": ["S 3.02 0.10 -3.47", "S 1.43 2.85 -3.46", "S 1.44 -2.65 -3.47", "S -1.74 2.85 -3.46", "S -3.33 0.10 -3.46", "S -1.74 -2.65 -3.46", "S -0.15 0.10 -3.45"]}, "heaped": {"shape": "three-dimensional", "raised_atoms": 1, "distances_between_neighbours_ang": [2.97, 3.0, 3.0, 3.02, 3.02, 3.04, 3.04], "each_atom's_nearest_in_the_slab_ang": ["S 3.91", "S 3.65", "S 5.93", "S 3.91", "S 3.43"], "heights_over_the_clean_slab's_highest_atom_but_H_ang": [3.73, 3.28, 5.88, 3.74, 3.01], "largest_move_of_a_slab_atom_but_H_ang": 0.01, "bader_charge_e": 0.26, "atoms'_Hirshfeld_moments_muB": [-0.1, 0.1, 0.2, -0.1, 0.7], "moment_of_the_cell_muB": 1.0, "highest_filled_and_lowest_empty_level_on_the_mesh_from_the_vacuum_eV": [-4.34, -3.57], "binding_within_the_cluster_lifted_off_and_frozen_eV": 9.16, "binding_of_that_frozen_cluster_to_the_slab_eV": 0.89, "distance_to_its_periodic_image_ang": 8.7, "atoms_from_its_middle_ang": ["Bi 1.09 -1.68 -0.20", "Bi -1.80 -0.95 -0.65", "Bi -0.54 -0.29 1.96", "Bi -0.78 1.84 -0.19", "Bi 2.03 1.08 -0.92"], "nearest_slab_atoms_ang": ["S 3.32 0.06 -3.92", "S 1.73 2.81 -3.92", "S -3.02 0.06 -3.93", "S 0.15 0.06 -3.92", "S -1.44 -2.68 -3.93", "S -1.43 2.81 -3.92", "S 1.74 -2.68 -3.92"]}}, "lone_adatom": {"binding_against_the_free_atom_eV": {"r²SCAN+rVV10": 0.28, "PBEsol": 0.23, "rev-vdW-DF2": 0.33}, "in_r²SCAN+rVV10": {"each_atom's_nearest_in_the_slab_ang": ["S 3.62"], "heights_over_the_clean_slab's_highest_atom_but_H_ang": [3.13], "largest_move_of_a_slab_atom_but_H_ang": 0.0, "bader_charge_e": 0.1, "atoms'_Hirshfeld_moments_muB": [2.7], "moment_of_the_cell_muB": 3.0, "highest_filled_and_lowest_empty_level_on_the_mesh_from_the_vacuum_eV": [-5.27, -3.69]}}, "free_atom's_unpaired_electrons": {"r²SCAN+rVV10": 3.0, "PBEsol": 3.0, "rev-vdW-DF2": 3.0, "HSE06+D3(BJ)": 3.0, "r²SCAN+rVV10 in VASP": 3.0}, "clean_slab_in_r²SCAN+rVV10": {"band_edges_from_the_vacuum_on_a_3x3_mesh_through_Gamma_eV": [-5.95, -3.98]}, "other_runs": "Those of the lone adatom, the clean slab and the other references are in this pair's record of two atoms, and each smaller cluster's in its own.", "run_times": ["relaxations with a learned potential, and not DFT, 5 runs (53 atoms): 1 to 19 s each on one shared H100.", "search for a cluster's structures on the learned potential PET-MAD-S v1.6.0 (53 atoms): 398 s on 8 vCPUs (AMD EPYC).", "search for a cluster's structures on the learned potential PET-OMat-S v1.0.0 (53 atoms): 469 s on 8 vCPUs (AMD EPYC).", "r²SCAN+rVV10 points of a first look at a cluster, in our DFT code, 8 runs (53 atoms): 63 to 283 s each on 8 vCPUs (AMD EPYC, AMD EPYC 9755, Intel Xeon).", "r²SCAN+rVV10 points of a first look at a cluster (first steps chosen on PET-OMat-S v1.0.0, corrected to them), in our DFT code, 4 runs (53 atoms): 123 to 193 s each on 8 vCPUs (AMD EPYC 9755, Intel Xeon).", "r²SCAN+rVV10 points of a first look at a cluster (first steps chosen on PET-MAD-S v1.6.0, corrected to them), in our DFT code, 3 runs (53 atoms): 130 to 321 s each on 8 vCPUs (AMD EPYC 9755, Intel Xeon).", "r²SCAN+rVV10 points that relax a cluster (first steps chosen on PET-OMat-S v1.0.0, corrected to them), in our DFT code, 3 runs (53 atoms): 207 to 927 s each on 8 vCPUs (AMD EPYC 9755, Intel Xeon).", "r²SCAN+rVV10 points that relax a cluster, in our DFT code, 2 runs (53 atoms): 109 to 152 s each on 8 vCPUs (AMD EPYC 9755, Intel Xeon).", "r²SCAN+rVV10 points that relax a cluster (first steps chosen on PET-MAD-S v1.6.0, corrected to them), in our DFT code (53 atoms): 179 s on 8 vCPUs (Intel Xeon).", "r²SCAN+rVV10 points that relax a cluster, with the search for lower states (first steps chosen on PET-OMat-S v1.0.0, corrected to them), in our DFT code, 3 runs (53 atoms): 393 to 542 s each on 16 vCPUs (AMD EPYC, Intel Xeon, Intel Xeon 6975P-C).", "PBEsol points that relax a cluster, with the search for lower states (first steps chosen on PET-OMat-S v1.0.0, corrected to them), in our DFT code, 2 runs (53 atoms): 69 to 145 s each on 16 vCPUs (AMD EPYC, Intel Xeon).", "rev-vdW-DF2 points that relax a cluster, with the search for lower states (first steps chosen on PET-OMat-S v1.0.0, corrected to them), in our DFT code, 2 runs (53 atoms): 175 to 335 s each on 16 vCPUs (Intel Xeon).", "r²SCAN+rVV10 single points of a cluster lifted off its slab, with the search for lower states, in our DFT code, 2 runs (5 atoms): 94 to 156 s each on 8 vCPUs (AMD EPYC, Intel Xeon)."]}